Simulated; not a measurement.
{"material": "Pm-3m SrZrO₃(110) on F-43m ZnSe(110)", "family": "junctions of semiconductors and insulators", "design": {"substrate": "ZnSe", "film": "SrZrO3 Pm-3m", "fit": 1}, "method": "One abrupt interface between two stoichiometric slabs in vacuum, at 0 K, with the film strained to the substrate. Indices are on the axes of each space group's standard setting. Each crystal was relaxed beforehand in r²SCAN+rVV10 in VASP. The learned potential PET-MAD ranked its faces and endings, and with D3 chose the arrangement, and but for magnetic metals and some other magnets set the film's thinning and inner displacements and each slab's far face, which DFT holds as they are. r²SCAN+rVV10 in our DFT code (PAW, 480 eV, dipole correction) relaxed up to 6 Å on each side of the interface, and the same atoms of each slab alone, for up to three pairs of endings. The values are those of the pair with the highest work of separation less the cost of its two cuts, which is the potential's less what the bare slabs gain in DFT. Band edges are those of the unstrained bulk crystals in HSE06, plus any spin–orbit shift from r²SCAN in VASP, lined up by the atoms' potentials in each slab's middle, and followed to the interface along any field there.", "check_against_measurements": {"summary": "The valence offsets were compared with published measurements on 103 pairs, whatever face was measured, and the conduction offsets on 40, many of them derived from measured gaps. They were 0.91 and 0.93 eV off (root mean square). Half of the valence offsets were within 0.38 eV, but 19 missed by over 1 eV, and the worst by 3.9 eV. Sorted afterwards, those with a face that is said to be made neutral by a partly filled plane, or with a warning of a field, did no better than predicting no change, and those with a gap of over 6 eV were about 1.2 eV off. The work and the dipole are unchecked. About a fifth of the library was added after this comparison: most of its magnets, ordered alloys and semimetals, every crystal of over 24 atoms, and those with Pr, Nd or a noble gas.", "properties": {"valence offset": {"bar": "missed, with a mean error in a change of 0.92 eV, against a bar of 0.35 and 1.76 for predicting no change", "least_change_taken_as_resolved": "0.95 eV"}, "conduction offset": {"bar": "missed, with a mean error in a change of 0.70 eV, against a bar of 0.35 and 1.42 for predicting no change", "least_change_taken_as_resolved": "0.95 eV"}}}, "known_limit": "Our DFT code often warns that a k-mesh, which is shifted off Γ, lacks the crystal's symmetry. For 107 bulk crystals with that warning, the HSE06 gaps were within 0.1 eV of VASP's. Its effect on the slabs is untested.", "warnings": ["Nothing tests how far the two crystals would react in time, or whether this interface could be grown. Other faces, endings or oxygen contents can give very different values."], "caution": "Some of these results are doubtful; see the notes after them.", "substrate": {"formula": "ZnSe", "space_group": "F-43m", "lattice_lengths_A": [5.645, 5.645, 5.645], "face": "(110)", "cells_in_the_ending": 1, "outer_planes_before_relaxing": "ZnSe, ZnSe at 2.0 Å", "on_the_relaxed_bare_face": "each element's outermost atom lies at a depth of 0.0 Å for Se and 0.6 Å for Zn", "hse06_gap_eV": 2.34, "r2scan_rvv10_gap_without_spin_orbit_coupling_eV": 1.87, "spin_orbit_coupling_included": true, "bare_ionisation_energy_eV": 6.18, "bare_electron_affinity_eV": 3.84}, "film": {"formula": "SrZrO3", "space_group": "Pm-3m", "lattice_lengths_A": [4.14, 4.14, 4.14], "face": "(110)", "cells_in_the_ending": 1, "outer_planes_before_relaxing": "O, SrZrO at 1.5 Å, O₂ at 2.9 Å (the cut goes through a plane of O₂, and leaves it partly filled, with O)", "on_the_relaxed_bare_face": "each element's outermost atom lies at a depth of 0.0 Å for O, 0.9 Å for Zr and 0.9 Å for Sr", "note": "The lattice lengths are the unstrained crystal's, and the bare levels the strained film's.", "hse06_gap_eV": 4.85, "r2scan_rvv10_gap_without_spin_orbit_coupling_eV": 3.9, "spin_orbit_coupling_included": true, "bare_ionisation_energy_eV": 7.38, "bare_electron_affinity_eV": 2.53}, "fit": "1 cell of SrZrO₃(110) on 1 of ZnSe(110), with [001] along [1-10], in 22.5 Å² and 55 atoms; the film is strained by −3.6% and −3.6% in the plane and +2.7% along its normal", "values": {"valence_offset_eV": -2.04, "conduction_offset_eV": 0.47, "work_of_separation_J_per_m2": 1.13, "shortest_distance_across_A": 1.93, "interface_dipole_eV": -0.84, "alignment": "straddling (type I), with the lower conduction edge in ZnSe and the higher valence edge in ZnSe"}, "standard_errors": {}, "definitions": {"valence_offset_eV": "The film's valence edge less the substrate's.", "conduction_offset_eV": "The film's conduction edge less the substrate's.", "work_of_separation_J_per_m2": "The energy to part the interface into two relaxed slabs, with the film still strained.", "shortest_distance_across_A": "The shortest distance between an atom of the substrate and one of the film.", "interface_dipole_eV": "How far joining raises the film's levels against the substrate's, from where a common vacuum level puts them."}, "search": ["the learned potential PET-MAD, with D3's dispersion, relaxed 32 placings, and has a work of separation of 1.14 J/m² for this one", "ZnSe ends, before relaxing and in one cell of its face, in ZnSe, ZnSe at 2.0 Å", "SrZrO₃ ends, before relaxing and in one cell of its face, in O, SrZrO at 1.5 Å, O₂ at 2.9 Å (the cut goes through a plane of O₂, and leaves it partly filled, with O)"], "other_endings": [], "bonding": "shortest distance across 1.93 Å (O–Zn, the film's atom first); contacts within 1.17 times their covalent radii and 0.7 Å of both atoms' shortest: O–Zn 4.4 per nm² at 1.93 Å, Sr–Se 4.4 per nm² at 3.09 Å", "structure": {"cell_A": [[3.991, 0.0, 0.0], [0.0, 5.645, 0.0], [0.0, 0.0, 53.76]], "symbols": "Zn Se Zn Se Zn Se Zn Se Zn Se Zn Se Zn Se Zn Se Zn Se Zn Se O Sr Zr O O O Sr Zr O O O Sr Zr O O O Sr Zr O O O Sr Zr O O O Sr Zr O O O Sr Zr O O", "substrate_atoms": 20, "positions_from_the_learned_potential_A": [[1.99, 3.24, 7.72], [3.99, 4.36, 7.09], [0.0, 5.63, 9.16], [2.0, 1.41, 9.26], [2.0, 2.83, 11.26], [0.0, 4.25, 11.22], [0.0, 0.0, 13.23], [2.0, 1.41, 13.23], [2.0, 2.82, 15.22], [0.0, 4.23, 15.22], [0.0, 0.0, 17.22], [2.0, 1.41, 17.22], [2.0, 2.82, 19.22], [0.0, 4.23, 19.22], [3.99, 0.02, 21.19], [1.99, 1.42, 21.22], [1.99, 2.83, 23.22], [3.98, 4.23, 23.16], [3.98, 0.01, 25.1], [1.98, 1.52, 25.29], [3.97, 4.93, 46.67], [1.98, 0.3, 45.72], [3.97, 3.22, 45.79], [1.98, 2.73, 46.12], [3.97, 1.42, 44.46], [3.98, 4.1, 44.01], [1.98, 3.1, 42.6], [3.97, 0.23, 42.83], [1.98, 0.11, 42.78], [3.97, 4.43, 41.27], [3.97, 1.61, 41.27], [1.98, 0.2, 39.77], [3.97, 3.02, 39.77], [1.98, 3.02, 39.77], [3.97, 1.61, 38.26], [3.97, 4.43, 38.26], [1.98, 3.02, 36.76], [3.97, 0.2, 36.76], [1.98, 0.2, 36.76], [3.97, 4.43, 35.26], [3.97, 1.61, 35.26], [1.98, 0.2, 33.75], [3.97, 3.02, 33.75], [1.98, 3.02, 33.75], [3.97, 1.61, 32.25], [3.97, 4.43, 32.25], [1.97, 3.0, 30.86], [3.97, 0.16, 30.72], [1.98, 0.36, 30.71], [3.97, 4.05, 29.59], [3.97, 1.13, 28.87], [1.98, 5.61, 27.95], [3.97, 2.96, 27.85], [1.98, 2.99, 28.26], [3.98, 4.59, 26.71]], "relaxed_positions_A": [[1.99, 3.24, 7.72], [3.99, 4.36, 7.09], [0.0, 5.63, 9.16], [2.0, 1.41, 9.26], [2.0, 2.83, 11.26], [0.0, 4.25, 11.22], [0.0, 0.0, 13.23], [2.0, 1.41, 13.23], [2.0, 2.82, 15.22], [0.0, 4.23, 15.22], [0.0, 0.0, 17.22], [2.0, 1.41, 17.22], [2.0, 2.82, 19.22], [0.0, 4.23, 19.22], [3.99, 0.02, 21.19], [1.99, 1.42, 21.22], [1.99, 2.83, 23.23], [3.99, 4.23, 23.16], [3.98, 0.01, 25.11], [1.99, 1.52, 25.3], [3.97, 4.94, 46.67], [1.98, 0.31, 45.73], [3.98, 3.22, 45.8], [1.98, 2.74, 46.13], [3.97, 1.43, 44.47], [3.98, 4.11, 44.01], [1.98, 3.11, 42.61], [3.97, 0.24, 42.83], [1.98, 0.12, 42.79], [3.97, 4.44, 41.28], [3.97, 1.62, 41.28], [1.98, 0.2, 39.77], [3.97, 3.03, 39.77], [1.98, 3.03, 39.77], [3.97, 1.62, 38.27], [3.97, 4.44, 38.27], [1.98, 3.03, 36.77], [3.97, 0.2, 36.77], [1.98, 0.2, 36.77], [3.97, 4.44, 35.26], [3.97, 1.62, 35.26], [1.98, 0.2, 33.76], [3.97, 3.03, 33.76], [1.98, 3.03, 33.76], [3.97, 1.62, 32.26], [3.97, 4.44, 32.26], [1.98, 3.0, 30.86], [3.97, 0.16, 30.72], [1.98, 0.39, 30.72], [3.97, 4.06, 29.6], [3.97, 1.13, 28.86], [1.98, 5.59, 27.95], [3.97, 2.95, 27.86], [1.98, 3.0, 28.27], [3.98, 4.58, 26.71]], "largest_force_eV_per_A": 0.014}, "notes_on_the_results": {"warnings": ["In the slab of SrZrO₃, the elements' potentials have shifted from the bulk's by amounts that differ by 0.42 eV, and their mean places its edges.", "SrZrO₃'s bare levels, and so the dipole, are those of its partly filled plane, and may be far from a real surface's. So may the line-up, where the crystals hardly bond."]}, "run_times": ["structure search with the learned potential PET-MAD and D3 (55 atoms): 132 s on 16 vCPUs (AMD EPYC).", "r²SCAN+rVV10 potentials and edges of a bulk crystal in our DFT code, 2 runs (2 to 5 atoms): 4 to 5 s each on 16 vCPUs (AMD EPYC, Intel Xeon).", "HSE06 band edges of a bulk crystal in our DFT code, 2 runs (2 to 5 atoms): 6 to 7 s each on 16 vCPUs (AMD EPYC).", "r²SCAN+rVV10 relaxation of a slab in our DFT code, 3 runs (20 to 55 atoms): 17 to 67 s each on 16 vCPUs (AMD EPYC).", "r²SCAN+rVV10 single point of a slab in our DFT code, 3 runs (20 to 55 atoms): 9 to 74 s each on 16 vCPUs (AMD EPYC, Intel Xeon)."]}